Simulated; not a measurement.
{"formula": "RaP3", "space_group": "P2_1/c", "property": "Bader charges", "method": {"name": "r²SCAN+rVV10, with Bader's analysis of the density", "program": "our DFT code", "known_error": "In our tests on over 100 crystals, our DFT code's and VASP's mean charges of an element differed by 0.01 e in the median, and by about 0.3 e at most, in perchlorates, where our DFT code's match a calculation with all the electrons."}, "notes": ["Sites are numbered by element in the order of the structure's list, and are given only where an element's atoms differ by 0.05 e or more.", "A Bader charge is not an oxidation state: in a salt it's usually smaller, and in an alloy it also counts how the atoms share the space.", "Our own script averages the atoms' charges, and gives any maximum of the density on a bond between two like atoms of a non-metal or metalloid to those atoms.", "The values leave out spin–orbit coupling.", "The remaining notes are on the crystal's structure and ground state.", "Nearly all the compounds of Ra from which the hull is built are copies of like elements' compounds, so a missing competing phase is likelier than usual.", "The gap in r²SCAN+rVV10 is typically 20 to 30% too narrow, by our tests."], "structure": {"cell": {"a": 6.687, "b": 7.83, "c": 8.305, "beta": 104.88}, "sites": [["Ra", "4e", 0.1899, 0.1144, 0.3013], ["P", "4e", 0.2029, 0.7292, 0.5435], ["P", "4e", 0.3109, 0.5422, 0.1892], ["P", "4e", 0.4586, 0.6307, 0.4447]], "relaxed_in": "r²SCAN+rVV10", "starting_structure": "a guess, made by putting other elements into another crystal's structure, with its cell estimated from like compounds, by learned potentials and a fit to DFT's volumes"}, "values": {"mean_charges_e": {"Ra": 1.45, "P": -0.48}, "charges_of_unlike_sites_e": {"P1": -0.61, "P2": -0.58, "P3": -0.26}, "mean_basin_volumes_Å3": {"Ra": 30.7, "P": 24.8}}, "ground_state": {"method": "r²SCAN+rVV10", "program": "our DFT code", "energy_above_hull_meV_per_atom": 0, "magnetic_order": "none"}, "run_times": {"this_property": ["Our DFT code, r²SCAN+rVV10 single point with Bader charges (16 atoms, 90 k-points): 20 s on 16 vCPUs (Intel Xeon)."]}}